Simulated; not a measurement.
{"series": "Adsorption of AlEt3 on H-ended (100) faces", "what_changes": "the semiconductor", "about": "These values are gathered from the members' own records, and the series may have further members that aren't given here. A pair of members is compared in the methods that have both. The methods disagree on it if two put it in opposite orders, each by more than any stated margin, and it's otherwise too close to tell if one is within that margin. Signs are counted likewise. A percentage is null where the mean size is within the margin. Agreement between methods doesn't show that they're right.", "quantities": [{"quantity": "adsorption energy, in eV", "methods_and_checks": ["Plane-wave PAW DFT, with one adsorbate in a periodic slab's cell. A learned potential proposed the poses, r²SCAN+rVV10 relaxed the best, and the other functionals took its lowest structure, which they relaxed again on metals and left as it was elsewhere, so another form may be lower in them. Each value is for the lowest structure found in which the adsorbate stays whole, counted from the clean slab and the free adsorbate, and is negative for binding. A member that reacted in every start, or in effect in its lowest structure, is missing. Reactions weren't searched for and no barrier was calculated, so a member with no remark on a lower product may be only metastable too. Members can also differ in their cell, as each one's coverage shows, and unlike surfaces in their slab's thickness and in how fully they're ended."], "members": [{"member": "Si(100)-(2×1), with one H on each dimer atom", "note": "0.8 per nm²; Al partly bonded to the surface's H at 1.97 Å; counted from the monomer, though its vapour can be largely dimers; its class is unchecked against measurements", "r²SCAN+rVV10": -0.68, "rev-vdW-DF2": -0.67, "RPBE-D3": -0.62, "HSE06-D3": -0.84, "ωB97M-V": -0.78}, {"member": "Si₀.₅Ge₀.₅(100)-(2×1), with one H on each dimer atom", "note": "0.8 per nm²; Al partly bonded to the surface's H at 1.95 Å; counted from the monomer, though its vapour can be largely dimers; the search also met a lower product of a reaction, at -0.98 eV in r²SCAN+rVV10; its class is unchecked against measurements", "r²SCAN+rVV10": -0.73, "rev-vdW-DF2": -0.69, "RPBE-D3": -0.66, "HSE06-D3": -0.89, "ωB97M-V": -0.81}, {"member": "Ge(100)-(2×1), with one H on each dimer atom", "note": "0.8 per nm²; Al partly bonded to the surface's H at 1.94 Å; counted from the monomer, though its vapour can be largely dimers; its class is unchecked against measurements", "r²SCAN+rVV10": -0.73, "rev-vdW-DF2": -0.68, "RPBE-D3": -0.68, "HSE06-D3": -0.9, "ωB97M-V": -0.81}], "agreement": {"margin": 0.05, "all methods": {"on_each_member's_sign": {"agree": 3, "disagree": 0}, "on_each_pair's_order": {"agree": 0, "disagree": 0, "too_close_to_tell": 3}}, "rev-vdW-DF2 against r²SCAN+rVV10": {"on_each_member's_sign": {"agree": 3, "disagree": 0}, "on_each_pair's_order": {"agree": 0, "disagree": 0, "too_close_to_tell": 3}, "mean_difference": 0.0333, "mean_absolute_difference_as_percent_of_the_mean_size": 4.7, "mean_absolute_difference_in_changes_between_members_as_percent_of_their_mean_size": null}, "RPBE-D3 against r²SCAN+rVV10": {"on_each_member's_sign": {"agree": 3, "disagree": 0}, "on_each_pair's_order": {"agree": 0, "disagree": 0, "too_close_to_tell": 3}, "mean_difference": 0.06, "mean_absolute_difference_as_percent_of_the_mean_size": 8.4, "mean_absolute_difference_in_changes_between_members_as_percent_of_their_mean_size": null}, "HSE06-D3 against r²SCAN+rVV10": {"on_each_member's_sign": {"agree": 3, "disagree": 0}, "on_each_pair's_order": {"agree": 0, "disagree": 0, "too_close_to_tell": 3}, "mean_difference": -0.163, "mean_absolute_difference_as_percent_of_the_mean_size": 22.9, "mean_absolute_difference_in_changes_between_members_as_percent_of_their_mean_size": null}, "ωB97M-V against r²SCAN+rVV10": {"on_each_member's_sign": {"agree": 3, "disagree": 0}, "on_each_pair's_order": {"agree": 0, "disagree": 0, "too_close_to_tell": 3}, "mean_difference": -0.0867, "mean_absolute_difference_as_percent_of_the_mean_size": 12.1, "mean_absolute_difference_in_changes_between_members_as_percent_of_their_mean_size": null}}}]}